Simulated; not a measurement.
{"series": "Bi clusters on bare NiAl(110)", "what_changes": "the number of atoms", "about": "These values are gathered from the members' own records, and the series may have further members that aren't given here. A pair of members is compared in the methods that have both. The methods disagree on it if two put it in opposite orders, each by more than any stated margin, and it's otherwise too close to tell if one is within that margin. Signs are counted likewise. A percentage is null where the mean size is within the margin. Agreement between methods doesn't show that they're right.", "quantities": [{"quantity": "binding of the last atom, against a lone adatom, in eV", "methods_and_checks": ["Slab DFT in our DFT code, on the lowest flat and heaped clusters that a search with learned potentials and DFT found. Each semilocal method relaxed those, and any hybrid's or VASP's values are single points. A positive binding is a gain. One that breaks or much stretches a bond of the slab counts as reacted, and is used only where no other was found, or where most clusters react. A cluster is heaped if an atom sits on top of others, or stands over 1.2 Å above one and clearly further from the slab, so an upright one counts. Any other is called flat, and can be tilted, puckered or even three-dimensional. Either may be a saddle. This method missed our own marks against measurements. In r²SCAN+rVV10, dimers' binding on metals had a median error of 47% (0.09 eV; always guessing the measured median gives 34%), too strong in 6 of 14, with the right sign in 10 of 11 changes over 0.1 eV. Lone atoms' binding, nearly all on metals, had a median error of 26% (0.53 eV; always guessing the measured median gives 15%), too strong in 21 of 26, with the right sign in 48 of 62 changes over 0.1 eV. Whether the flat cluster of six is the lower gave the observed wetting in 50 of 59 pairs, and wrongly said 'wets' in 9 and 'does not wet' in 0, while guessing that metals alone are wetted gets 50. No nitride, silica or passivated face was among these. The search can miss a form's lowest cluster, and the slab, its mesh or a sheet's cell can be too small. A search of twice the effort from another seed, on 25 random pairs whose surface mostly stays intact, ended over 0.1 eV lower for 8 of 129 structures and as much higher for 1 (by at most 1.2 eV, or 11% of that one's binding against free atoms). It found 6 forms that the first hadn't, and missed 3. With a denser mesh (and a metal one layer thicker) or a wider sheet, the binding per atom of 12 clusters of four against free atoms moved by at most 0.09 eV (2%). Heaped less flat moved by at most 0.11 eV (10% of its mean size), but for one case whose new search missed the lowest heap, by 2.0 eV."], "members": [{"member": "2 atoms", "r²SCAN+rVV10": 0.2, "RPBE": 0.2}, {"member": "3 atoms", "r²SCAN+rVV10": 0.12, "RPBE": 0.1}, {"member": "4 atoms", "r²SCAN+rVV10": 0.35, "RPBE": 0.31}], "agreement": {"margin": 0.05, "RPBE against r²SCAN+rVV10": {"on_each_member's_sign": {"agree": 3, "disagree": 0}, "on_each_pair's_order": {"agree": 3, "disagree": 0}, "mean_difference": -0.02, "mean_absolute_difference_as_percent_of_the_mean_size": 9.0, "mean_absolute_difference_in_changes_between_members_as_percent_of_their_mean_size": 17.4}}}, {"quantity": "heaped less flat, for the whole cluster (positive if flat is lower), in eV", "methods_and_checks": ["Slab DFT in our DFT code, on the lowest flat and heaped clusters that a search with learned potentials and DFT found. Each semilocal method relaxed those, and any hybrid's or VASP's values are single points. A positive binding is a gain. One that breaks or much stretches a bond of the slab counts as reacted, and is used only where no other was found, or where most clusters react. A cluster is heaped if an atom sits on top of others, or stands over 1.2 Å above one and clearly further from the slab, so an upright one counts. Any other is called flat, and can be tilted, puckered or even three-dimensional. Either may be a saddle. This method missed our own marks against measurements. In r²SCAN+rVV10, dimers' binding on metals had a median error of 47% (0.09 eV; always guessing the measured median gives 34%), too strong in 6 of 14, with the right sign in 10 of 11 changes over 0.1 eV. Lone atoms' binding, nearly all on metals, had a median error of 26% (0.53 eV; always guessing the measured median gives 15%), too strong in 21 of 26, with the right sign in 48 of 62 changes over 0.1 eV. Whether the flat cluster of six is the lower gave the observed wetting in 50 of 59 pairs, and wrongly said 'wets' in 9 and 'does not wet' in 0, while guessing that metals alone are wetted gets 50. No nitride, silica or passivated face was among these. The search can miss a form's lowest cluster, and the slab, its mesh or a sheet's cell can be too small. A search of twice the effort from another seed, on 25 random pairs whose surface mostly stays intact, ended over 0.1 eV lower for 8 of 129 structures and as much higher for 1 (by at most 1.2 eV, or 11% of that one's binding against free atoms). It found 6 forms that the first hadn't, and missed 3. With a denser mesh (and a metal one layer thicker) or a wider sheet, the binding per atom of 12 clusters of four against free atoms moved by at most 0.09 eV (2%). Heaped less flat moved by at most 0.11 eV (10% of its mean size), but for one case whose new search missed the lowest heap, by 2.0 eV."], "members": [{"member": "3 atoms", "r²SCAN+rVV10": 3.43, "RPBE": 2.7}, {"member": "4 atoms", "r²SCAN+rVV10": 3.05, "RPBE": 2.36}], "agreement": {"margin": 0.05, "RPBE against r²SCAN+rVV10": {"on_each_member's_sign": {"agree": 2, "disagree": 0}, "on_each_pair's_order": {"agree": 1, "disagree": 0}, "mean_difference": -0.71, "mean_absolute_difference_as_percent_of_the_mean_size": 21.9, "mean_absolute_difference_in_changes_between_members_as_percent_of_their_mean_size": 10.5}}}]}